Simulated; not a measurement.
{"reaction": "ScCp2Cl + SiCl2 → Sc(SiCl3)Cp2", "what": "Insertion in the gas: SiCl2 inserts into the Sc–Cl bond.", "abbreviations": {"Cp": "cyclopentadienyl, C5H5"}, "about": "One reaction of two uncharged molecules in the gas. The first is a precursor for atomic layer or chemical vapour deposition, a fragment of one or the product of its earlier exchanges, and the other a co-reactant, etchant, by-product or radical that it may meet. Such reactions run where doses overlap, and are only analogues of those on a surface. The reaction was listed by rule, so the same pair may react faster in another way, and its molecules may never have been made. Each is taken as a monomer, though some, such as BH3 and many of Al's, dimerise. Formulas show which atoms are joined, and no multiple bonds.", "method": {"program": "PySCF 2.15.1, in Gaussian basis sets with density fitting. Elements beyond Kr have scalar-relativistic core potentials, and lighter ones no relativity.", "search": "The learned potential OrbMol-v2 searched each molecule's shapes, conformers and spins. It sought the path from random guesses with the bonds half made, and by drawing the free molecules together, and followed each saddle down on both sides. Isomers of one complex are taken to interconvert freely.", "structures": "The lowest few forms of each molecule and the lowest path's saddles were relaxed in ωB97X-D3(BJ), in def2-TZVP with def2-SVP on C and H. So were that path's intermediates, and the reactants' complex and the deepest one where the potential binds them by over 34 kJ/mol, in one whole spin. That functional also gave the harmonic vibrations (by finite differences), the dipoles, the Mayer bond orders and the Hirshfeld charges, whose free atoms are spherical, spin-restricted Hartree–Fock ones.", "energies": "Single points on those structures in def2-TZVPD, with no counterpoise correction. ωB97M-V is the main method, and each molecule has the spin that is lowest in it. Open shells are unrestricted, and so is a singlet saddle, pair's complex or molecule with a partly filled d shell, where ωB97X-D3(BJ) finds that lower. Those states were tested for stability only in that functional, from which the others start. The d⁰ molecules of Cr, Ru and Os were tested too, unless a doubt says otherwise, but are taken as open shells only where all four functionals prefer that by 8 kJ/mol or more, since exact exchange favours it. Other singlet molecules are restricted and untested. r²SCAN has no exact exchange, and usually puts barriers too low. Spin–orbit coupling is left out, but for the levels of free O, OH and halogen atoms, which are from separate first-order PBE0 runs in our DFT code.", "thermal_terms": "Ideal gases at 1 bar, of rigid rotors with unscaled harmonic vibrations, each in one conformer. The entropy of modes under about 100 cm⁻¹ is damped by Grimme's formula. All the methods share these terms.", "rates": "Transition-state theory from the free reactants over each saddle, with Eckart's tunnelling. That is in series with their meeting, as hard spheres 5 Å across, and with the products' parting, by detailed balance with such a meeting (or for a single product, with its falling apart at kT/h). They're forward rates, in the limit of high pressure, with any complex in a steady state. An error of 10 kJ/mol changes one eightfold at 300 °C. The shared entropies' error can be tenfold too, and isn't in the spread."}, "known_errors": ["Against measurements on small molecules, ωB97M-V missed three of our five marks. Its reaction enthalpies are off by 7 kJ/mol on average (8%) in 27 cases with no transition metal, which passed, and by 20 (24%) in 14 with one, which missed. Its 16 rates of abstraction are off threefold on average, which passed. Its 12 other rates are off twentyfold, and their changes between like cases by 106%, which missed. The worst are its only two of transition metals: Ti(NMe2)4 with NH3 is ten million times too slow, for no known reason, and Fe(CO)4 with H2, which changes spin, 20,000 times too fast. Its 20 activation energies are off by 7 kJ/mol (42%), which missed. In that order CCSD(T), which lacks that Ti case, is off by 6%, 16%, elevenfold, eightfold and 21%. Four more cases have no calculated rate. Nearly all the rates are of silanes and germanes, and none is of Mo, W, Ru, Rh or Ir, nor of an exchange between centres, a silylation, an addition to an oxo or a transfer of O.", "In 47 random cases with a rate, most of them small, a separate search from other random starts gave one over ten times higher in 1 (2%), by 300,000 times, and over ten times lower in 2.", "DFT refines only the potential's lowest saddle for a stage, unless that fails. "], "molecules": {"ScCp2Cl": {"spin": "singlet", "reacting_bonds": ["Sc–Cl 2.37 Å, order 1.00"], "charges_e": ["Sc +0.44"], "dipole_D": 3.62, "symmetry_number": 1}, "SiCl2": {"spin": "singlet", "dipole_D": 0.89, "symmetry_number": 2}, "Sc(SiCl3)Cp2": {"spin": "singlet", "reacting_bonds": ["Sc–Si 2.63 Å, order 0.68", "Si–Cl 2.23 Å, order 0.76"], "charges_e": ["Sc +0.31", "Si +0.16"], "dipole_D": 4.21, "symmetry_number": 1}}, "the_parted_bond_in_the_product": "Sc–Cl 2.64 Å, order 0.47", "reaction_enthalpy_at_298_K_kJ_mol": {"ωB97M-V": -103.2, "PW6B95-D3(BJ)": -116.1, "PBE0-D3(BJ)": -122.6, "r²SCAN-D4": -118.3, "range": "19.4 kJ/mol, 17% of their mean size", "signs": "agree"}, "of_which_zero_point_kJ_mol": 6.1, "reaction_entropy_at_298_K_J_mol_K": -189.1, "ωB97M-V_reaction_free_energy_at_1_bar_kJ_mol": {"100 °C": -32.0, "200 °C": -12.2, "300 °C": 7.4, "400 °C": 26.9}, "paths": [{"whole_spin": "singlet", "tries": 88, "path": "The lowest found. A lower one may exist.", "stages": [{"no_barrier": "On the potential the free reactants can fall together into the product with no barrier. ωB97X-D3(BJ) single points at 21 places on that approach, from +4 to -138 kJ/mol over those molecules in their lowest spins, show none over 4 kJ/mol, though one between two of them wouldn't show, and that functional and basis tend to bind more than ωB97M-V does."}], "lowest_complexes_found": [{"what": "the reactants' complex", "enthalpy_over_the_free_reactants_at_298_K_kJ_mol": {"ωB97M-V": -113.6, "PW6B95-D3(BJ)": -121.9, "PBE0-D3(BJ)": -120.9, "r²SCAN-D4": -116.0, "range": "8.3 kJ/mol, 7% of their mean size", "signs": "agree"}, "entropy_at_298_K_J_mol_K": -201.0, "parting": ["Sc–Cl 2.58 Å, order 0.51"], "forming": ["Sc–Si 3.57 Å, order 0.02", "Si–Cl 2.28 Å, order 0.72"], "other_bonds_between_the_two": ["Sc–Cl 2.58 Å, order 0.51"], "charge_on_the_first_reactants_atoms_e": 0.1}]}], "rates": {"no_saddle": "The methods enter only by the reaction's free energy, so their agreement says nothing of the rate's error.", "°C": [100, 200, 300, 400], "log10_rate_constant_cm3_per_molecule_and_s": {"ωB97M-V": [-9.6, -9.5, -9.5, -9.5], "PW6B95-D3(BJ)": [-9.6, -9.5, -9.5, -9.4], "PBE0-D3(BJ)": [-9.6, -9.5, -9.5, -9.4], "r²SCAN-D4": [-9.6, -9.5, -9.5, -9.4], "range": [0.0, 0.0, 0.0, 0.1]}, "ωB97M-V_log10_chance_per_collision": [0.0, 0.0, 0.0, 0.0], "ωB97M-V_limited_at_300_°C_by": "the reactants' meeting, so this is only a ceiling, and the need to line up can make the real rate far lower"}, "doubts": ["A single product has to lose its energy in collisions, so at a reactor's low pressure the rate can be far lower, or the product may fall apart in another way."], "notes_on_the_results": {"doubts": ["In the product the parted bond is only 0.27 Å longer than it was, so some of it remains, as a bridge or as in a σ complex."]}, "run_times": ["search over shapes, conformers and spins, with the learned potential OrbMol-v2, 2 runs (3 to 22 atoms): 10 to 123 s each on 4 vCPUs (AMD EPYC).", "ωB97X-D3(BJ) relaxations and vibrations, and single points in four functionals, in PySCF (22 atoms): 3,565 s on 8 vCPUs (AMD EPYC).", "ωB97X-D3(BJ) relaxations and vibrations, and single points in four functionals, in PySCF (3 atoms): 74 s on 4 vCPUs (AMD EPYC).", "search over shapes, conformers and spins, with the learned potential OrbMol-v2 (25 atoms): 160 s on 16 vCPUs (AMD EPYC).", "ωB97X-D3(BJ) relaxations and vibrations, and single points in four functionals, in PySCF, 2 runs (25 atoms): 4,292 to 4,990 s each on 16 vCPUs (AMD EPYC).", "search for a reaction's path, with the learned potential OrbMol-v2 (25 atoms): 1,036 s on 16 vCPUs (AMD EPYC).", "ωB97X-D3(BJ) single points along a path, in PySCF (25 atoms): 680 s on 16 vCPUs (Intel Xeon).", "ωB97X-D3(BJ) relaxation of a complex, its vibrations, and single points in four functionals, in PySCF (25 atoms): 3,883 s on 16 vCPUs (AMD EPYC)."]}